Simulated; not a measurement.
{"formula": "La4MnSe7", "space_group": "Cm", "property": "altermagnetism and spin splitting", "method": {"name": "r²SCAN+rVV10", "program": "dft", "known_error": "Its classing of a given order agreed with a second analysis for all 137 antiferromagnets in our tests, so it is as sure as the calculated order and structure."}, "notes": ["The remaining notes are on the crystal's structure and ground state.", "Without a U, the gap in r²SCAN+rVV10 of a compound with moments on an open d shell can be several times too narrow.", "r²SCAN+rVV10 can choose the wrong magnetic order, or give one to a crystal that really has none."], "structure": {"cell": {"a": 13.618, "b": 4.175, "c": 12.253, "beta": 105.72}, "sites": [["La", "2a", 0, 0, 0], ["La", "2a", 0.1083, 0, 0.4507], ["La", "2a", 0.3104, 0, 0.2194], ["La", "2a", 0.6934, 0, 0.8046], ["Mn", "2a", 0.8775, 0, 0.5823], ["Se", "2a", 0.0307, 0, 0.7725], ["Se", "2a", 0.2762, 0, 0.6614], ["Se", "2a", 0.3365, 0, 0.962], ["Se", "2a", 0.4762, 0, 0.5039], ["Se", "2a", 0.6614, 0, 0.0636], ["Se", "2a", 0.7394, 0, 0.3757], ["Se", "2a", 0.9646, 0, 0.2251]], "relaxed_in": "r²SCAN+rVV10", "starting_structure": "a guess, made by putting other elements into another crystal's structure, and relaxing or resizing it with learned potentials"}, "values": {"is_altermagnet": false, "largest_spin_moment_within_a_sphere_μB": 4.43}, "ground_state": {"method": "r²SCAN+rVV10", "program": "dft", "energy_above_hull_meV_per_atom": 69, "magnetic_order": "antiferromagnetic"}, "notes_on_the_results": {"notes": ["In the calculated order, spins are opposed in all of the Mn–Mn pairs at 4.17 Å. The real crystal's pattern can be another.", "It isn't an altermagnet, since a translation takes one spin's atoms to the other's, which makes the two spins' bands the same at every k-point. None of the orders that were searched is one."]}}